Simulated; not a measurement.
{"title": "Diffusion of Re through Ta₂C, as an interstitial", "series": ["Guests in Ta₂C, between the sites", "Re in conducting carbides, between the sites"], "method": "Plane-wave PAW DFT in our DFT code, in a neutral periodic cell of the ideal crystal, of fixed size, at 0 K, with no zero-point energy or spin–orbit coupling. The learned potential PET-OMat-S 1.0 proposed starting structures, and gives none of the values. r²SCAN relaxed them with quicker settings: a 2×2×2 k-mesh, a smearing of 0.2 eV, coarser grids, larger cores for a host's late metals, and plane waves that fade out around 390 eV. r²SCAN's energies are single points at those structures, on a 6×6×6 mesh (interpolated from a coarser one) with that cutoff at 450 eV and a search for lower electronic and magnetic states, and are extrapolated from a smearing of 0.1 eV to none. PBEsol, RPBE and optB86b-vdW gave single points on the coarse mesh, with spin only where r²SCAN has moments and with those structures stretched to each one's own lattice, and take r²SCAN's correction for the mesh. Tantalum has 13 valence electrons.", "search": "The potential found 30 forms and tried 123 paths between them. r²SCAN then made 26 relaxations, screened the saddles that could matter by single points, and made 9 climbing-image elastic bands, from bent starts. No saddle's vibrations were calculated. The search lets the guest push out a host atom that stays near, but adds no other defect to the ideal crystal. This is diffusion through the perfect lattice, while in a real film grain boundaries are often much faster.", "definitions": "The migration barrier is the highest saddle of the lowest path found on which the guest can travel without end, over the defect's lowest form. The highest saddle over the guest's own element is the solution energy plus the barrier. The guest comes from hexagonal close-packed Re. The host's formation energy takes its carbon from diamond. A relaxation volume is by how much the defect would swell the crystal at a fixed shape (which the bulk modulus also assumes), and directions are on the conventional cell's three axes.", "known_errors": "Interstitials' barriers in compounds haven't been checked against measurements. In tests, a final mesh 1.6 times as dense moved 9 barriers by 0.01 eV on average (0.4% of their size, and 0.03 eV at most), and 21 vacancies' formation energies by 0.03 eV on average (1.4% of their size, and 0.13 eV at most). Cells of twice the size moved 14 barriers by 0.09 eV on average (3.0% of their size, and 0.39 eV at most), and 12 vacancies' formation energies by 0.07 eV on average (2.3% of their size, and 0.29 eV at most). VASP in our DFT code's place moved 7 barriers by 0.01 eV on average (0.3% of their size, and 0.02 eV at most), and 4 vacancies' formation energies by 0.01 eV on average (0.3% of their size, and 0.02 eV at most). The search can miss a lower path or form. Of 53 routes that a test searched again, twice as hard and with other potentials, 4 ended with a saddle or a resting form over 0.1 eV lower, and 2 with one that much higher, by up to 23% of the barrier. ", "host": {"name": "Ta₂C", "structure": "anti-CdI₂ type", "space_group": "P-3m1 (164)", "r²SCAN lattice constants, Å": [3.11, 3.11, 4.942], "r²SCAN bulk modulus, GPa": 270, "supercell": "108 sites, at least 11.85 Å from their images", "formation energy, eV per atom": {"r²SCAN": -0.73, "PBEsol": -0.67, "RPBE": -0.66, "optB86b-vdW": -0.66}, "r²SCAN mean Bader charges, e": {"Ta": 1.0, "C": -2.01}, "r²SCAN chemical potentials, in eV from the pure elements'": {"Ta-rich": {"Ta": 0.0, "C": -2.19}, "C-rich": {"Ta": -1.1, "C": 0.0}}}, "values": {"migration barrier, eV": {"r²SCAN": 2.71, "PBEsol": 2.82, "RPBE": 2.72, "optB86b-vdW": 2.69}, "solution energy, eV": {"r²SCAN": 7.49, "PBEsol": 7.12, "RPBE": 7.04, "optB86b-vdW": 7.09}, "highest saddle over the guest's own element, eV": {"r²SCAN": 10.2, "PBEsol": 9.94, "RPBE": 9.75, "optB86b-vdW": 9.78}, "directions": "That barrier is for travel within the (0 0 1) plane or any equivalent.", "migration barrier in all three dimensions (an upper bound), eV": {"r²SCAN": 3.75, "PBEsol": 3.54, "RPBE": 3.5, "optB86b-vdW": 3.44}, "agreement": "r²SCAN, PBEsol, RPBE and optB86b-vdW put the migration barrier from 2.69 to 2.82 eV, a spread of 5% of r²SCAN's value."}, "rates": {"about": "Each is log₁₀ of a rate in s⁻¹, as ν exp(−E/kT) with that functional's energy. ν is 3.1 THz, the frequency in a sine-shaped well of the limiting hop's r²SCAN height, length and mass. That leaves out the entropy and the number of equivalent hops, which can add two or more decades, and an error of 0.1 eV is 0.75 decades at 400 °C.", "one interstitial's passages over the highest saddle": {"100 °C": {"r²SCAN": -24.1, "PBEsol": -25.6, "RPBE": -24.2, "optB86b-vdW": -23.9}, "400 °C": {"r²SCAN": -7.8, "PBEsol": -8.6, "RPBE": -7.9, "optB86b-vdW": -7.7}, "800 °C": {"r²SCAN": -0.2, "PBEsol": -0.7, "RPBE": -0.3, "optB86b-vdW": -0.2}}}, "the lowest form, in r²SCAN": {"form": "The guest lies off the sites, 2.17 Å from the nearest.", "guest's nearest atoms' distances, Å": {"Ta": [2.43, 2.43, 2.43, 2.43, 2.43, 2.43], "C": [2.43, 2.44]}, "guest's Bader charge, e": -1.69, "guest's Bader volume, Å³": 20.1, "guest's moment, μB": 0.0, "relaxation volume, Å³": 23.4, "atoms around the guest (x y z from it, Å)": "Ta 0.00 -2.02 1.35; Ta 1.75 -1.01 -1.35; Ta 1.75 1.01 1.35; Ta -1.75 -1.01 -1.35; Ta -1.75 1.01 1.35; Ta 0.00 2.02 -1.35; C 0.00 0.00 -2.43; C 0.00 0.00 2.44"}, "the highest saddle, in r²SCAN": {"on a hop in which": "the guest moves 2.01 Å and an atom of Ta moves 1.88 Å", "guest's nearest atoms' distances, Å": {"C": [2.07, 2.58], "Ta": [2.24, 2.36, 2.47]}, "guest's Bader charge, e": -0.99, "guest's Bader volume, Å³": 18.2, "guest's moment, μB": 0.0, "relaxation volume, Å³": 24.3, "atoms around the guest (x y z from it, Å)": "C 0.55 0.94 1.77; Ta 1.22 -1.87 0.24; Ta -1.19 1.99 0.47; Ta -1.10 -0.11 -2.21; C -0.85 -1.86 1.57; Ta -2.54 -0.95 0.39; Ta 2.10 1.72 0.46; Ta 2.08 -0.12 -2.05; Ta -0.98 -0.09 2.89; C -2.60 0.84 1.70; Ta 0.54 2.53 -2.00; C 0.54 0.78 -3.35"}, "path": {"about": "Energies here are r²SCAN's with the quicker settings, over form A, which is the lowest with the final ones. These hops can be repeated without end, and each round advances the guest by 3.11 Å along [1 0 0] on average.", "forms": {"A": {"energy, eV": 0.0, "form": "The guest lies off the sites, 2.17 Å from the nearest."}, "B": {"energy, eV": 1.91, "form": "The guest is on a site of Ta, 0.6 Å from its centre. An atom of Ta (2.4 Å from the guest) lies off the sites, 2.31 Å from an atom of C."}}, "hops": [{"from": "A", "to": "B", "in which": "the guest moves 2.01 Å and an atom of Ta moves 1.88 Å", "top, eV": 2.75}, {"from": "B", "to": "A", "in which": "the guest moves 2.01 Å and an atom of Ta moves 1.88 Å", "top, eV": 2.75}]}, "run_times": ["r²SCAN relaxation of the perfect supercell, in our DFT code (108 atoms): 64 s on 16 vCPUs (AMD EPYC).", "r²SCAN single points at the full cutoff, on the fine mesh with a search for lower electronic states, and on the coarse mesh, in our DFT code (108 atoms): 654 s on 16 vCPUs (AMD EPYC).", "single points in PBEsol, RPBE, optB86b-vdW, in our DFT code (108 atoms): 95 s on 8 vCPUs (AMD EPYC).", "relaxations of a reference crystal or molecule in each functional, in our DFT code, 8 runs (1 to 8 atoms): 5 to 25 s each on 8 vCPUs (AMD EPYC).", "a search for forms and paths with the learned potential PET-OMat-S 1.0, which only proposes structures, 2 runs (109 atoms): 1,322 to 2,457 s each on 8 vCPUs (AMD EPYC).", "a stretch of the search for the lowest path, which is many r²SCAN relaxations and elastic bands, in our DFT code (109 atoms): 325 s on one H100.", "r²SCAN single points at the full cutoff, on the fine mesh with a search for lower electronic states, and on the coarse mesh, in our DFT code, 3 runs (109 atoms): 31 to 37 s each on one H100.", "single points in PBEsol, RPBE, optB86b-vdW, in our DFT code (109 atoms): 22 s on one H100."]}